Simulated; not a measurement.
{"formula": "SrTcF6", "space_group": "R-3", "property": "magnetic ground state among collinear orders", "method": {"name": "r²SCAN", "program": "dft", "known_error": "On insulators without a U in our tests, it told rightly whether a magnet has a net moment or is an antiferromagnet in 124 of 135, missed measured ordered moments by 0.4 μB on average, and gave an order to 9 of 22 that really have none. Its competing phases and elements may have used any of our builds. Put on one zero, their energies agreed within 0.13 meV per atom in nine of ten, but about one magnetic run in fifty ended in another state."}, "notes": ["The moments are spins alone, and a site's is that within a sphere whose radius is about 0.4 of its atom's shortest bond. That holds only a third to three quarters of a 4d or 5d ion's spin."], "caution": "Some of these results are doubtful; see the notes after them.", "structure": {"cell": {"a": 7.131, "c": 7.048}, "sites": [["Sr", "3a", 0, 0, 0], ["Tc", "3b", 0, 0, 0.5], ["F", "18f", 0.0689, 0.2375, 0.6729]], "relaxed_in": "r²SCAN", "starting_structure": "a guess, made by putting other elements into another crystal's structure, and relaxing or resizing it with learned potentials"}, "values": {"magnetic_order": "ferromagnetic", "kind_of_order_is_decided_in_this_method": false, "net_moment_μB_per_formula_unit": 3.0, "magnetisation_T": 0.34, "site_moments_μB": {"Tc": 1.73, "F": 0.07}, "list_of_orders": [{"order": "spins opposed in all of the Tc–Tc pairs at 4.74 Å", "energy_meV_per_magnetic_atom": -0.2}, {"order": "parallel spins", "energy_meV_per_magnetic_atom": 0}, {"order": "spins opposed in 1/3 of the Tc–Tc pairs at 4.74 Å", "energy_meV_per_magnetic_atom": 0.1}, {"order": "spins opposed in 2/3 of the Tc–Tc pairs at 4.74 Å", "energy_meV_per_magnetic_atom": 0.1}]}, "ground_state": {"method": "r²SCAN", "program": "dft", "energy_above_hull_meV_per_atom": 0}, "notes_on_the_results": {"notes": ["By their coarse meshes of k-points, the list's energies can be several meV off.", "The lowest orders that were compared lie within 1 meV per magnetic atom of each other, so in this method the crystal would order only below about 10 K, if at all, unless other pairs of spins couple more strongly.", "The magnetic order is undecided, since the lowest states are too close to rank with confidence. One of them has opposed spins and no net moment, and the values are for another.", "No state is clearly lower than this one, of those found from six collinear starts. The list's distances and energies, per Tc, are from rougher runs with fewer k-points, on the structure relaxed from parallel spins. With the full k-points, and relaxed only where that promised a gain, the best other state lies 0.2 meV per Tc lower. That is so slight that parallel spins are shown by convention. The gap depends on the order: in r²SCAN and on the same k-points, another state, with opposed spins and no net moment, has a gap that is 0.18 eV wider. The list leaves out further states, from +0.2 up.", "Without a U, the gap in r²SCAN of a compound with moments on an open d shell can be several times too narrow."]}}